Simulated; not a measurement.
{"series": "Adsorption of AlCl3 on layered materials", "what_changes": "the material", "about": "These values are gathered from the members' own records, and the series may have further members that aren't given here. A pair of members is compared in the methods that have both. The methods disagree on it if two put it in opposite orders, each by more than any stated margin, and it's otherwise too close to tell if one is within that margin. Signs are counted likewise. A percentage is null where the mean size is within the margin. Agreement between methods doesn't show that they're right.", "quantities": [{"quantity": "adsorption energy, in eV", "methods_and_checks": ["Plane-wave PAW DFT, with one adsorbate in a periodic slab's cell. A learned potential proposed the poses, r²SCAN+rVV10 relaxed the best, and the other functionals took its lowest structure, which they relaxed again on metals and left as it was elsewhere, so another form may be lower in them. Each value is for the lowest structure found in which the adsorbate stays whole, counted from the clean slab and the free adsorbate, and is negative for binding. A member that reacted in every start, or in effect in its lowest structure, is missing. Reactions weren't searched for and no barrier was calculated, so a member with no remark on a lower product may be only metastable too. Members can also differ in their cell, as each one's coverage shows, and unlike surfaces in their slab's thickness and in how fully they're ended."], "members": [{"member": "a free sheet of graphene", "note": "0.8 per nm²; no bond to the surface; counted from the monomer, though its vapour can be largely dimers; its class is unchecked against measurements", "r²SCAN+rVV10": -0.52, "rev-vdW-DF2": -0.49, "RPBE-D3": -0.48}, {"member": "graphite(0001)", "note": "0.8 per nm²; no bond to the surface; counted from the monomer, though its vapour can be largely dimers; its class is unchecked against measurements", "r²SCAN+rVV10": -0.57, "rev-vdW-DF2": -0.52, "RPBE-D3": -0.52}, {"member": "a free monolayer of h-BN", "note": "0.7 per nm²; Al bonded to the surface's N at 2.15 Å; counted from the monomer, though its vapour can be largely dimers; its class is unchecked against measurements", "r²SCAN+rVV10": -0.82, "rev-vdW-DF2": -0.71, "RPBE-D3": -0.69, "HSE06-D3": -0.87, "ωB97M-V": -0.91}, {"member": "a free monolayer of MoS₂", "note": "0.7 per nm²; Al bonded to the surface's S at 2.52 Å; counted from the monomer, though its vapour can be largely dimers; its class is unchecked against measurements", "r²SCAN+rVV10": -0.75, "rev-vdW-DF2": -0.71, "RPBE-D3": -0.81, "HSE06-D3": -1.09, "ωB97M-V": -0.8}, {"member": "a free monolayer of MoSe₂", "note": "0.7 per nm²; Al bonded to the surface's Se at 2.65 Å; counted from the monomer, though its vapour can be largely dimers; its class is unchecked against measurements", "r²SCAN+rVV10": -0.78, "rev-vdW-DF2": -0.71, "RPBE-D3": -0.85, "HSE06-D3": -1.15, "ωB97M-V": -0.84}, {"member": "a free monolayer of WS₂", "note": "0.7 per nm²; Al bonded to the surface's S at 2.58 Å; counted from the monomer, though its vapour can be largely dimers; its class is unchecked against measurements", "r²SCAN+rVV10": -0.72, "rev-vdW-DF2": -0.68, "RPBE-D3": -0.8, "HSE06-D3": -1.09, "ωB97M-V": -0.78}, {"member": "a free monolayer of WSe₂", "note": "0.7 per nm²; Al bonded to the surface's Se at 2.67 Å; counted from the monomer, though its vapour can be largely dimers; its class is unchecked against measurements", "r²SCAN+rVV10": -0.76, "rev-vdW-DF2": -0.69, "RPBE-D3": -0.86, "HSE06-D3": -1.15, "ωB97M-V": -0.82}], "agreement": {"margin": 0.05, "all methods": {"on_each_member's_sign": {"agree": 7, "disagree": 0}, "on_each_pair's_order": {"agree": 10, "disagree": 4, "too_close_to_tell": 7}}, "rev-vdW-DF2 against r²SCAN+rVV10": {"on_each_member's_sign": {"agree": 7, "disagree": 0}, "on_each_pair's_order": {"agree": 10, "disagree": 0, "too_close_to_tell": 11}, "mean_difference": 0.0586, "mean_absolute_difference_as_percent_of_the_mean_size": 8.3, "mean_absolute_difference_in_changes_between_members_as_percent_of_their_mean_size": 24.3}, "RPBE-D3 against r²SCAN+rVV10": {"on_each_member's_sign": {"agree": 7, "disagree": 0}, "on_each_pair's_order": {"agree": 10, "disagree": 3, "too_close_to_tell": 8}, "mean_difference": -0.0129, "mean_absolute_difference_as_percent_of_the_mean_size": 10.8, "mean_absolute_difference_in_changes_between_members_as_percent_of_their_mean_size": 77.9}, "HSE06-D3 against r²SCAN+rVV10": {"on_each_member's_sign": {"agree": 5, "disagree": 0}, "on_each_pair's_order": {"agree": 1, "disagree": 3, "too_close_to_tell": 6}, "mean_difference": -0.304, "mean_absolute_difference_as_percent_of_the_mean_size": 39.7, "mean_absolute_difference_in_changes_between_members_as_percent_of_their_mean_size": null}, "ωB97M-V against r²SCAN+rVV10": {"on_each_member's_sign": {"agree": 5, "disagree": 0}, "on_each_pair's_order": {"agree": 4, "disagree": 0, "too_close_to_tell": 6}, "mean_difference": -0.064, "mean_absolute_difference_as_percent_of_the_mean_size": 8.4, "mean_absolute_difference_in_changes_between_members_as_percent_of_their_mean_size": null}}}]}